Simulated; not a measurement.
{"film": "amorphous In–Ga–Zn oxide (In:Ga:Zn = 2:3:1)", "defect": "one added O", "method": "Plane-wave PAW DFT in our DFT code, at the one k-point (¼, ¼, ¼) and at the film's own fixed lattice. r²SCAN found the structures, with the middle of a smooth cutoff at 330 eV in the searches and then at 540 eV. HSE06, DD-PBE0 and HISS are single points at those structures, at 510 eV. DD-PBE0 has 1/ε∞ = 0.282 of exact exchange, by the film's calculated ε∞, and HISS is a double range-separated hybrid. An even number of electrons was relaxed without spin, and then tested for a lower magnetic state in r²SCAN, but in the hybrids only at a peroxide's saddles with a narrow gap. \"HSE06, relaxed\" is no single point, but has each structure converged again in HSE06. At each charge DFT relaxed starting structures about the site. Where a first round of those gave a form of the wanted sort, with an even number of electrons, a learned potential proposed more. The lowest form of that sort was taken, which needn't be the lowest in the cell. Where hops were searched, it then settled, step by step, into any lower minimum that it reaches with its charge kept, either over less than 0.2 eV or, if that minimum is no hop away, by a way no higher than its lowest hop. The film wasn't annealed about it. At −2 the added O is an oxide ion like the rest, and is taken to be the one that is left over when all O are matched to the perfect film's sites by the least movement. At 0 two O are bonded, as a peroxide. The first starts lay within about 3.5 Å of the chosen O, and were followed wherever they relaxed to. The charge −1, which has one hole within 4.2 Å of the added O, was searched from their forms. A single hole counts as trapped if two atoms have at least 0.45 of its spin in r²SCAN, by Hirshfeld's moments. r²SCAN tends to spread a hole, and to distort the film too little about it. It may find none where a hybrid would, and the hybrids' single points may bind one too weakly. That, or a missed form, would make the correlation energy U too low. So a hole was also relaxed in HSE06 directly, with the metals pushed back from one O near the defect, and the spin set there. It began from r²SCAN's lowest minimum, or from the form with no hole, and r²SCAN's starts may include its result. In \"HSE06, relaxed\", levels and comparisons between sites take the lower of the two forms, unless that hole went over 4.2 Å away. Where it's over 0.1 eV the lower, those comparisons leave out the other methods' values that involve this charge, as a film's means always do. They leave out those values in every method where HSE06's hole didn't stay at the defect, and r²SCAN's lies over 0.2 eV above one that spread or went elsewhere. A hop moves the defect by over 1.5 Å, or changes which anions are bonded to each other. It keeps its charge all the way, and in r²SCAN has a barrier back of at least 0.15 eV. Ways on which the charge leaves for a band weren't aimed at, and don't count. An oxide ion often moves by pushing on the next, so any O within 3 Å of it may make that move. But where the spare's own place moves no more than 1.5 Å, it's called a rearrangement, and isn't ranked among the ion's hops. A peroxide's paths were searched without spin, so a lower one on which its two holes part would be missed. A hop's barrier is r²SCAN's highest saddle over the start, with no zero-point energy or correction for images. Where it has several, those within 0.1 eV of that one were tested too, and some lower ones, as where its prefactor is large. So was every saddle at which a peroxide's bond is over 1.6 Å long, or shared with a third O, as the hybrids raise those. Its rate adds the waiting time over any of them that lengthens the wait by a quarter or more in some method. An untested one may still be the slowest. A rate is along that one way, and counts no time in any minimum but the start. A hop's end may fall further. A single hop may be undone, so these aren't the activation energies of diffusion. Rates are from harmonic transition-state theory with quantum modes and no thermal expansion, times Skodje and Truhlar's tunnelling factor for a parabolic barrier. A prefactor is one saddle's rate divided by exp(−barrier/kT), so it includes the zero-point energy, which the barrier leaves out. Every method's rate has r²SCAN's prefactor, in which any other mode within 15 cm⁻¹ of zero counts as 15. A hop is a site's lowest of its sort in r²SCAN, even where the defect would sooner ionise. A site has no value where none of that sort was converged, and may have none where its search suggests a lower one, so those that have one needn't be typical. Nor has it one in a method in which the hop is shallow, with a filled level at its start or a counted saddle over the conduction edge or within 0.3 eV of it. Of a site's hops that end with the same sort of bonds among anions, only the lowest counts, and none does where a lower way was left unjoined. Two sites that lead to one form and hop count once. Each quantity is over the sites that have it in all the methods shown, if there are at least four, and a method that lacks over a fifth of its sites isn't shown. Any groups are by the metals about the defect's anion at the start.", "film's_making": "The film is modelled by 8 cubic, periodic and stoichiometric cells of 174 atoms, with no surface and no hydrogen of their own. A learned potential cooled each from a melt, at 10 K/ps from 1,900 to 700 K, at no pressure. r²SCAN relaxed the cells to zero pressure, though a cube keeps a shear stress of about 1 GPa, and aged them: it put a vacancy (neutral, and +2) or a proton at each O, or a hydride beside each metal atom, relaxed, undid that and relaxed again, and kept any form that was over 0.04 eV lower with no O–O or metal–metal bond. A wider search can still find lower ones. A sputtered or ALD film isn't made so, and its structure may differ.", "known_errors": {"hops": "At 14 sites of seven such defects in two compositions, r²SCAN's search was repeated with about twice the starts and paths. Two, of F and Cl in an O's place, found lower starts and hadn't ended. Of the others' 14 lowest barriers, eight stayed within 0.05 eV, and six fell, by 3 to 23%, so a lower hop is often missed. Converged again in cells four times as large, in r²SCAN at the lower cutoff, 13 barriers moved by 0.06 eV (root mean square; 4% of their mean), and one of them by about 20%. Another, which moves 26 atoms, didn't converge there. At the same structures, 94 r²SCAN barriers, none of them O₂'s, differed in VASP by 0.05 eV (root mean square; 4% of their mean), and the oxide ion's by 9%. Against the RPA at the same structures, 131 barriers of F, Cl, N₂ and the oxide ion differed by 8% in r²SCAN, 4% in HSE06, 5% in DD-PBE0 and 14% in HISS (root mean squares, over their mean of 1.3 eV). But 31 of a peroxide were on average 5% under the RPA's in r²SCAN, and 28% over it in HSE06, 33% in DD-PBE0 and 55% in HISS. These defects' prefactors weren't tested, and nor was the harmonic approximation."}, "lab_check": {"hops": "We know of no measured barrier or rate that is surely this defect's, so these values are unchecked."}, "density_g/cm³": 5.81, "sites": "16 in 8 cells, each an O that was chosen at random, apart from its cell's others", "of_which_are_in_a_lower_form_of_their_cell,_to_which_the_defect_led,_and_needn't_be_typical": 1, "sites_at_which_a_hop_was_found,_by_charge": {"−2": 16, "0": 16}, "the barrier of the lowest hop found at charge −2 (the spare oxide ion moves on), in eV": {"sites": 15, "mean": {"r²SCAN": 0.85, "HSE06": 0.85, "DD-PBE0": 0.86, "HISS": 0.91, "HSE06, relaxed": 0.85}, "standard_deviation": {"r²SCAN": 0.3, "HSE06": 0.29, "DD-PBE0": 0.29, "HISS": 0.32, "HSE06, relaxed": 0.29}, "least": {"r²SCAN": 0.37, "HSE06": 0.4, "DD-PBE0": 0.39, "HISS": 0.28, "HSE06, relaxed": 0.39}, "most": {"r²SCAN": 1.43, "HSE06": 1.34, "DD-PBE0": 1.31, "HISS": 1.38, "HSE06, relaxed": 1.34}, "note": "At 3 of them, in some method and with electrons at the conduction edge, the defect may sooner change its charge."}, "log10 of the rate per second of the lowest hop found at charge −2 (the spare oxide ion moves on), at 100 °C": {"sites": 15, "mean": {"r²SCAN": 1.4, "HSE06": 1.4, "DD-PBE0": 1.3, "HISS": 0.6, "HSE06, relaxed": 1.4}, "standard_deviation": {"r²SCAN": 4.4, "HSE06": 4.2, "DD-PBE0": 4.2, "HISS": 4.2, "HSE06, relaxed": 4.2}}, "log10 of the rate per second of the lowest hop found at charge −2 (the spare oxide ion moves on), at 250 °C": {"sites": 15, "mean": {"r²SCAN": 4.7, "HSE06": 4.7, "DD-PBE0": 4.6, "HISS": 4.1, "HSE06, relaxed": 4.6}, "standard_deviation": {"r²SCAN": 3.2, "HSE06": 3.0, "DD-PBE0": 3.0, "HISS": 3.0, "HSE06, relaxed": 3.0}}, "log10 of the rate per second of the lowest hop found at charge −2 (the spare oxide ion moves on), at 400 °C": {"sites": 15, "mean": {"r²SCAN": 6.5, "HSE06": 6.5, "DD-PBE0": 6.4, "HISS": 6.1, "HSE06, relaxed": 6.5}, "standard_deviation": {"r²SCAN": 2.5, "HSE06": 2.4, "DD-PBE0": 2.4, "HISS": 2.4, "HSE06, relaxed": 2.4}}, "the barrier of the lowest hop found at charge 0 (the O–O bond passes to another pair of O), in eV": {"sites": 13, "mean": {"r²SCAN": 1.07, "HSE06": 1.42, "DD-PBE0": 1.49, "HISS": 1.73, "HSE06, relaxed": 1.43}, "standard_deviation": {"r²SCAN": 0.26, "HSE06": 0.26, "DD-PBE0": 0.26, "HISS": 0.29, "HSE06, relaxed": 0.25}, "least": {"r²SCAN": 0.59, "HSE06": 0.92, "DD-PBE0": 0.99, "HISS": 1.17, "HSE06, relaxed": 0.93}, "most": {"r²SCAN": 1.39, "HSE06": 1.8, "DD-PBE0": 1.89, "HISS": 2.22, "HSE06, relaxed": 1.8}, "note": "At 13 of them, in some method and with electrons at the conduction edge, the defect may sooner change its charge."}, "log10 of the rate per second of the lowest hop found at charge 0 (the O–O bond passes to another pair of O), at 100 °C": {"sites": 12, "mean": {"r²SCAN": -1.8, "HSE06": -6.5, "DD-PBE0": -7.4, "HISS": -10.7, "HSE06, relaxed": -6.5}, "standard_deviation": {"r²SCAN": 3.2, "HSE06": 3.0, "DD-PBE0": 3.0, "HISS": 3.3, "HSE06, relaxed": 2.9}}, "log10 of the rate per second of the lowest hop found at charge 0 (the O–O bond passes to another pair of O), at 250 °C": {"sites": 12, "mean": {"r²SCAN": 2.5, "HSE06": -0.9, "DD-PBE0": -1.6, "HISS": -3.9, "HSE06, relaxed": -0.9}, "standard_deviation": {"r²SCAN": 2.3, "HSE06": 2.1, "DD-PBE0": 2.1, "HISS": 2.3, "HSE06, relaxed": 2.1}}, "log10 of the rate per second of the lowest hop found at charge 0 (the O–O bond passes to another pair of O), at 400 °C": {"sites": 12, "mean": {"r²SCAN": 4.8, "HSE06": 2.2, "DD-PBE0": 1.6, "HISS": -0.1, "HSE06, relaxed": 2.2}, "standard_deviation": {"r²SCAN": 1.8, "HSE06": 1.6, "DD-PBE0": 1.6, "HISS": 1.8, "HSE06, relaxed": 1.6}}}